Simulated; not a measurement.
{"step": "Al(CH3)F2* → Al(CH3)F* + F*", "face": "IrAl(110)", "method": "r²SCAN+rVV10 single points in two plane-wave PAW programs, our DFT code and VASP 6.6.1 (at 600 eV, mostly on its GW or hard potentials, with real-space projectors and from a rough start in RPBE), on a saddle and the minima on its two sides, as rev-vdW-DF2 made them from a learned potential's path. They share the slab of 64 atoms, the k-mesh and the smearing. Both values are without spin, so that they can be compared. rev-vdW-DF2 found no moment at the saddle, though r²SCAN may have a lower, magnetic state. The minima needn't be the lowest states of the reactants and products, and a star marks what is adsorbed. This tests the programs, and says nothing of the functional's own error.", "bonded": {"before": "Al to 2 Al and 1 Ir; F to 1 Al (×2)", "top": "Al to 1 Al and 2 Ir; F to 1 Al (×2)", "after": "Al to 2 Al and 2 Ir; F to 1 Al (×2)"}, "top_above_the_minimum_before_it_eV": {"our DFT code": 0.784, "VASP": 0.793, "difference": "0.009 eV, 1.1% of their mean size"}, "top_above_the_minimum_after_it_eV": {"our DFT code": 0.028, "VASP": 0.03, "difference": "0.002 eV, of values near zero"}, "run_times": ["r²SCAN+rVV10 single point on a slab in our DFT code, with a search for lower electronic states, 3 runs (71 atoms): 104 to 162 s each on 16 vCPUs (AMD EPYC, Intel Xeon)."]}